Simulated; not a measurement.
{"formula": "Rb2LaAtO6", "space_group": "R-3m", "property": "Bader charges", "method": {"name": "r²SCAN, with Bader's analysis of the density", "program": "our DFT code", "known_error": "In our tests on over 100 crystals, our DFT code's and VASP's mean charges of an element differed by 0.01 e in the median, and by about 0.3 e at most, in perchlorates, where our DFT code's match a calculation with all the electrons."}, "notes": ["Sites are numbered by element in the order of the structure's list, and are given only where an element's atoms differ by 0.05 e or more.", "A Bader charge is not an oxidation state: in a salt it's usually smaller, and in an alloy it also counts how the atoms share the space.", "Our own script averages the atoms' charges, and gives any maximum of the density on a bond between two like atoms of a non-metal or metalloid to those atoms.", "The values leave out spin–orbit coupling.", "The remaining notes are on the crystal's structure and ground state.", "Nearly all the compounds of At from which the hull is built are copies of like elements' compounds, so a missing competing phase is likelier than usual.", "Spin–orbit coupling, left out unless a result names it, is strong in At. In our r²SCAN tests it raised four astatides' formation energies by 0.2 eV per At atom, lowered KAtF₄'s by as much, and narrowed the astatides' gaps by up to 0.9 eV.", "The gap in r²SCAN is typically 20 to 30% too narrow, by our tests."], "values": {"mean_charges_e": {"Rb": 0.88, "La": 2.16, "At": 3.3, "O": -1.2}, "charges_of_unlike_sites_e": {"At1": 3.37, "At2": 3.24}, "mean_basin_volumes_Å3": {"Rb": 26.8, "La": 19.6, "At": 11.3, "O": 17.5}}, "structure": {"cell": {"a": 6.454, "c": 31.569}, "sites": [["Rb", "6c", 0, 0, 0.1344], ["Rb", "6c", 0, 0, 0.2636], ["La", "6c", 0, 0, 0.3988], ["At", "3a", 0, 0, 0], ["At", "3b", 0, 0, 0.5], ["O", "18h", 0.1419, 0.8581, 0.4612], ["O", "18h", 0.1456, 0.8544, 0.0365]], "relaxed_in": "r²SCAN", "starting_structure": "a guess, made by putting other elements into another crystal's structure, with its cell estimated from like compounds, by learned potentials and a fit to DFT's volumes"}, "ground_state": {"method": "r²SCAN", "program": "our DFT code", "energy_above_hull_meV_per_atom": 53, "magnetic_order": "none"}, "run_times": {"this_property": ["Our DFT code, r²SCAN single point with Bader charges (20 atoms, 108 k-points): 36 s on 4 vCPUs (Intel Xeon)."]}}